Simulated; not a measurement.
{"series": "The ideal strength of wurtzite crystals in biaxial tension in (0 0 0 1)", "what_changes": "the crystal", "about": "These values are gathered from the members' own records, and the series may have further members that aren't given here. A pair of members is compared in the methods that have both. The methods disagree on it if two put it in opposite orders, each by more than any stated margin, and it's otherwise too close to tell if one is within that margin. Signs are counted likewise. A percentage is null where the mean size is within the margin. Agreement between methods doesn't show that they're right.", "quantities": [{"quantity": "the peak stress, in GPa", "methods_and_checks": ["The ideal strength is the first peak of the true stress against the engineering strain, along a path that keeps the cell's periodicity and the symmetry that the load leaves. It is an upper bound for a crystal with no defects, and real ones usually fail far below it. Each functional followed its own path in VASP 6.6.1 (a patched build), but any value of HSE06's is an estimate from a single point. Values of this sort haven't been checked against measurements."], "members": [{"member": "wurtzite AlN", "r2SCAN": 25.2, "PBEsol": 21.3, "RPBE": 23.3, "HSE06": 24.9}, {"member": "wurtzite ZnO", "r2SCAN": 10.2, "PBEsol": 10.3, "RPBE": 11.0, "HSE06": 11.4}, {"member": "wurtzite GaN", "r2SCAN": 32.8, "PBEsol": 30.9, "RPBE": 27.4, "HSE06": 33.2}], "agreement": {"margin": 0.2, "all methods": {"on_each_member's_sign": {"agree": 3, "disagree": 0}, "on_each_pair's_order": {"agree": 3, "disagree": 0}}, "PBEsol against r2SCAN": {"on_each_member's_sign": {"agree": 3, "disagree": 0}, "on_each_pair's_order": {"agree": 3, "disagree": 0}, "mean_difference": -1.9, "mean_absolute_difference_as_percent_of_the_mean_size": 8.7, "mean_absolute_difference_in_changes_between_members_as_percent_of_their_mean_size": 17.7}, "RPBE against r2SCAN": {"on_each_member's_sign": {"agree": 3, "disagree": 0}, "on_each_pair's_order": {"agree": 3, "disagree": 0}, "mean_difference": -2.17, "mean_absolute_difference_as_percent_of_the_mean_size": 11.9, "mean_absolute_difference_in_changes_between_members_as_percent_of_their_mean_size": 27.4}, "HSE06 against r2SCAN": {"on_each_member's_sign": {"agree": 3, "disagree": 0}, "on_each_pair's_order": {"agree": 3, "disagree": 0}, "mean_difference": 0.433, "mean_absolute_difference_as_percent_of_the_mean_size": 2.8, "mean_absolute_difference_in_changes_between_members_as_percent_of_their_mean_size": 6.6}}}, {"quantity": "the strain at the peak, in per cent", "methods_and_checks": ["The ideal strength is the first peak of the true stress against the engineering strain, along a path that keeps the cell's periodicity and the symmetry that the load leaves. It is an upper bound for a crystal with no defects, and real ones usually fail far below it. Each functional followed its own path in VASP 6.6.1 (a patched build), but any value of HSE06's is an estimate from a single point. Values of this sort haven't been checked against measurements."], "members": [{"member": "wurtzite AlN", "r2SCAN": 7.5, "PBEsol": 7.0, "RPBE": 8.0}, {"member": "wurtzite ZnO", "r2SCAN": 6.0, "PBEsol": 6.5, "RPBE": 8.0}, {"member": "wurtzite GaN", "r2SCAN": 14.0, "PBEsol": 14.0, "RPBE": 16.0}], "agreement": {"margin": 2.0, "all methods": {"on_each_member's_sign": {"agree": 3, "disagree": 0}, "on_each_pair's_order": {"agree": 2, "disagree": 0, "too_close_to_tell": 1}}, "PBEsol against r2SCAN": {"on_each_member's_sign": {"agree": 3, "disagree": 0}, "on_each_pair's_order": {"agree": 2, "disagree": 0, "too_close_to_tell": 1}, "mean_difference": 0.0, "mean_absolute_difference_as_percent_of_the_mean_size": 3.6, "mean_absolute_difference_in_changes_between_members_as_percent_of_their_mean_size": 12.5}, "RPBE against r2SCAN": {"on_each_member's_sign": {"agree": 3, "disagree": 0}, "on_each_pair's_order": {"agree": 2, "disagree": 0, "too_close_to_tell": 1}, "mean_difference": 1.5, "mean_absolute_difference_as_percent_of_the_mean_size": 16.4, "mean_absolute_difference_in_changes_between_members_as_percent_of_their_mean_size": 18.8}}}]}